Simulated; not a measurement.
{"material": "Fm-3m InTe(100) on Pnma CuSbS₂(001)", "family": "metals on semiconductors and insulators", "design": {"substrate": "CuSbS2", "film": "InTe", "fit": 1}, "method": "One abrupt interface between two stoichiometric slabs in vacuum, at 0 K, with the film strained to the substrate. Indices are on the axes of each space group's standard setting. Each crystal was relaxed beforehand in r²SCAN+rVV10 in VASP. The learned potential PET-MAD ranked its faces and endings, and with D3 chose the arrangement, and but for magnetic metals and some other magnets set the film's thinning and inner displacements and each slab's far face, which DFT holds as they are. r²SCAN+rVV10 in our DFT code (PAW, 480 eV, dipole correction) relaxed up to 6 Å on each side of the interface, and the same atoms of each slab alone, for up to three pairs of endings. The values are those of the pair with the highest work of separation less the cost of its two cuts, which is the potential's less what the bare slabs gain in DFT. Band edges are those of the unstrained bulk crystals in HSE06, plus any spin–orbit shift from r²SCAN in VASP, lined up by the atoms' potentials in each slab's middle, and followed to the interface along any field there.", "check_against_measurements": {"summary": "The barriers were compared with published measurements on 249 pairs, whatever face was measured and with a pair's two barriers related by its measured gap, and were 0.45 eV off for electrons and 0.53 for holes (root mean square), with the largest misses on wide gaps. Their differences between two substrates under one metal beat predicting none, though for electrons only narrowly without the gaps of over 5 eV, but those between two metals on one substrate didn't: they were 0.44 eV off against 0.38, though 70% of those measured at 0.2 eV or more had the right sign. The works were compared with those of 62 pairs, mostly from liquid drops on ceramics or glass and then raised by 28% (the median by which the solid metals' calculated surface energies exceed their liquids' measured surface tensions), and were 0.76 J/m² too high on average, most of all on nitrides, SiC and diamond, and their differences were worse than predicting none (1.04 against 0.54 J/m²). The dipole is unchecked. Where two metals' barriers were calculated to differ by 0.65 eV or more, the measured difference was typically a third of that, so a ranking of metals is the calculation's, and may not hold in real contacts. The 25 electron barriers that were calculated at 0.6 eV or less, with 1.5 eV or more for holes, were 0.5 eV too low on average. About a fifth of the library was added after this comparison: most of its magnets, ordered alloys and semimetals, every crystal of over 24 atoms, and those with Pr, Nd or a noble gas. Eleven electron barriers with those metals, seven of them Cr's, were then 0.77 eV off, or 0.43 without Cr on BN, which was 2.2 eV too low. Three more were stopped unfinished.", "properties": {"electron barrier": {"bar": "missed, with an error in a change of substrate of 0.63 eV, against a bar of 0.40 and 1.31 for predicting no change", "least_change_taken_as_resolved": "0.65 eV"}, "hole barrier": {"bar": "missed, with an error in a change of substrate of 0.80 eV, against a bar of 0.40 and 1.71 for predicting no change", "least_change_taken_as_resolved": "0.8 eV"}}, "failed": {"a barrier's change between two metals on one substrate": "an error of 0.44 eV, against a bar of 0.40 and 0.38 for predicting no change", "work of separation": "an error in a change of 1.04 J/m², against a bar of 0.45 and 0.54 for predicting no change"}}, "known_limit": "Against measurements of liquid metals on crystals with a gap, this method's works of separation did worse than predicting no change. They are those of ideal, clean faces, and can be many times the measured ones, above all on diamond, SiC and nitrides.", "warnings": ["Nothing tests how far the two crystals would react in time, or whether this interface could be grown. Other faces, endings or oxygen contents can give very different values."], "substrate": {"formula": "CuSbS2", "space_group": "Pnma", "lattice_lengths_A": [6.042, 3.769, 14.415], "face": "(001)", "cells_in_the_ending": 1, "outer_planes_before_relaxing": "CuS, S at 1.2 Å, Sb at 1.7 Å", "on_the_relaxed_bare_face": "each element's outermost atom lies at a depth of 0.0 Å for S, 0.6 Å for Cu and 1.6 Å for Sb", "hse06_gap_eV": 1.64, "r2scan_rvv10_gap_without_spin_orbit_coupling_eV": 1.0, "spin_orbit_coupling_included": true, "bare_ionisation_energy_eV": 5.86, "bare_electron_affinity_eV": 4.22}, "film": {"formula": "InTe", "space_group": "Fm-3m", "lattice_lengths_A": [6.197, 6.197, 6.197], "face": "(100)", "cells_in_the_ending": 1, "outer_planes_before_relaxing": "InTe, InTe at 3.1 Å", "on_the_relaxed_bare_face": "each element's outermost atom lies at a depth of 0.0 Å for Te and 0.3 Å for In", "note": "The lattice lengths are the unstrained crystal's, and the bare levels the strained film's.", "bare_work_function_eV": 4.36}, "fit": "6 cells of InTe(100) on 5 of CuSbS₂(001), with [001] along [100], in 113.9 Å² and 208 atoms; the film is strained by +1.4% and −2.5% in the plane and +0.7% along its normal", "values": {"electron_barrier_eV": 0.53, "hole_barrier_eV": 1.11, "work_of_separation_J_per_m2": 0.39, "shortest_distance_across_A": 2.65, "interface_dipole_eV": -0.39}, "standard_errors": {}, "definitions": {"electron_barrier_eV": "The substrate's conduction edge less the Fermi level.", "hole_barrier_eV": "The Fermi level less the substrate's valence edge.", "work_of_separation_J_per_m2": "The energy to part the interface into two relaxed slabs, with the film still strained.", "shortest_distance_across_A": "The shortest distance between an atom of the substrate and one of the film.", "interface_dipole_eV": "How far joining raises the film's levels against the substrate's, from where a common vacuum level puts them."}, "search": ["the learned potential PET-MAD, with D3's dispersion, relaxed 32 placings of 2 pairs of endings, and has a work of separation of 0.42 J/m² for this one", "CuSbS₂ ends, before relaxing and in one cell of its face, in CuS, S at 1.2 Å, Sb at 1.7 Å", "InTe ends, before relaxing and in one cell of its face, in InTe, InTe at 3.1 Å"], "other_endings": ["in the same DFT with CuSbS₂ ending in Sb, S at 0.5 Å, CuS at 1.6 Å, which ranks 0.02 J/m² behind: electron barrier 0.87 eV, hole barrier 0.77 eV, dipole +0.02 eV and work of separation 0.36 J/m², with a bare ionisation energy of 5.10 eV for CuSbS₂ and In–S nearest across (its joined cell's furthest atom, of In, moved 0.63 Å; less sure, for a slab that may have changed form)"], "bonding": "shortest distance across 2.65 Å (Te–Cu, the film's atom first); contacts within 1.17 times their covalent radii and 0.7 Å of both atoms' shortest: Te–Cu 2.6 per nm² at 2.65–2.73 Å, In–Cu 1.8 per nm² at 2.72–2.73 Å", "structure": {"cell_A": [[0.0, 6.042, 0.0], [-18.844, 0.0, 0.0], [0.0, 0.0, 53.76]], "symbols": "S Cu S Sb Sb S Cu S S Cu S Sb Sb S Cu S S Cu S Sb Sb S Cu S S Cu S Sb Sb S Cu S S Cu S Sb Sb S Cu S S Cu S Sb Sb S Cu S S Cu S Sb Sb S Cu S S Cu S Sb Sb S Cu S S Cu S Sb Sb S Cu S S Cu S Sb Sb S Cu S S Cu S Sb Sb S Cu S S Cu S Sb Sb S Cu S S Cu S Sb Sb S Cu S S Cu S Sb Sb S Cu S S Cu S Sb Sb S Cu S S Cu S Sb Sb S Cu S S Cu S Sb Sb S Cu S S Cu S Sb Sb S Cu S S Cu S Sb Sb S Cu S S Cu S Sb Sb S Cu S In Te In Te In Te In Te In Te In Te In Te In Te In Te In Te In Te In Te In Te In Te In Te In Te In Te In Te In Te In Te In Te In Te In Te In Te", "substrate_atoms": 160, "positions_from_the_learned_potential_A": [[-14.13, 2.34, 7.27], [-14.13, 4.45, 7.94], [-12.25, 5.47, 8.36], [-12.25, 1.81, 8.91], [-14.14, 4.44, 10.89], [-14.13, 0.79, 11.35], [-12.25, 1.51, 12.42], [-12.25, 3.78, 12.51], [-12.25, 0.76, 14.57], [-12.25, 4.53, 14.66], [-14.13, 3.77, 15.74], [-14.13, 1.37, 16.23], [-12.25, 4.67, 18.06], [-12.25, 2.27, 18.54], [-14.13, 1.52, 19.63], [-14.13, 5.28, 19.71], [-14.13, 2.26, 21.78], [-14.13, 4.54, 21.87], [-12.25, 5.29, 22.95], [-12.25, 1.65, 23.44], [-14.13, 4.39, 25.27], [-14.13, 0.75, 25.75], [-12.25, 1.51, 26.84], [-12.25, 3.78, 26.92], [-12.25, 0.76, 28.99], [-12.25, 4.53, 29.07], [-14.14, 3.79, 30.15], [-14.13, 1.38, 30.59], [-12.21, 4.82, 32.38], [-12.21, 2.41, 32.94], [-14.15, 1.56, 33.67], [-14.09, 5.38, 34.0], [-10.37, 2.34, 7.27], [-10.36, 4.45, 7.94], [-8.48, 5.47, 8.36], [-8.48, 1.81, 8.91], [-10.37, 4.44, 10.89], [-10.36, 0.79, 11.35], [-8.48, 1.51, 12.42], [-8.48, 3.78, 12.51], [-8.48, 0.76, 14.57], [-8.48, 4.53, 14.66], [-10.36, 3.77, 15.74], [-10.36, 1.37, 16.23], [-8.48, 4.67, 18.06], [-8.48, 2.27, 18.54], [-10.36, 1.52, 19.63], [-10.36, 5.28, 19.71], [-10.36, 2.26, 21.78], [-10.36, 4.54, 21.87], [-8.48, 5.29, 22.95], [-8.48, 1.65, 23.44], [-10.36, 4.39, 25.27], [-10.36, 0.75, 25.75], [-8.48, 1.51, 26.84], [-8.48, 3.78, 26.92], [-8.48, 0.76, 28.99], [-8.48, 4.53, 29.07], [-10.35, 3.78, 30.14], [-10.36, 1.38, 30.63], [-8.48, 4.72, 32.7], [-8.49, 2.38, 33.4], [-10.47, 1.58, 34.15], [-10.48, 5.36, 34.2], [-6.6, 2.34, 7.27], [-6.59, 4.45, 7.94], [-4.71, 5.47, 8.36], [-4.71, 1.81, 8.91], [-6.6, 4.44, 10.89], [-6.6, 0.79, 11.35], [-4.71, 1.51, 12.42], [-4.71, 3.78, 12.51], [-4.71, 0.76, 14.57], [-4.71, 4.53, 14.66], [-6.6, 3.77, 15.74], [-6.6, 1.37, 16.23], [-4.71, 4.67, 18.06], [-4.71, 2.27, 18.54], [-6.6, 1.52, 19.63], [-6.6, 5.28, 19.71], [-6.6, 2.26, 21.78], [-6.6, 4.54, 21.87], [-4.71, 5.29, 22.95], [-4.71, 1.65, 23.44], [-6.6, 4.39, 25.27], [-6.6, 0.75, 25.75], [-4.71, 1.51, 26.84], [-4.71, 3.78, 26.92], [-4.71, 0.76, 28.99], [-4.71, 4.53, 29.07], [-6.61, 3.78, 30.14], [-6.6, 1.38, 30.63], [-4.76, 4.81, 32.38], [-4.76, 2.41, 32.95], [-6.51, 1.58, 34.14], [-6.48, 5.37, 34.2], [-2.83, 2.34, 7.27], [-2.82, 4.45, 7.94], [-0.94, 5.47, 8.36], [-0.94, 1.81, 8.91], [-2.83, 4.44, 10.89], [-2.83, 0.79, 11.35], [-0.94, 1.51, 12.42], [-0.94, 3.78, 12.51], [-0.94, 0.76, 14.57], [-0.94, 4.53, 14.66], [-2.83, 3.77, 15.74], [-2.83, 1.37, 16.23], [-0.94, 4.67, 18.06], [-0.94, 2.27, 18.54], [-2.83, 1.52, 19.63], [-2.83, 5.28, 19.71], [-2.83, 2.26, 21.78], [-2.83, 4.54, 21.87], [-0.94, 5.29, 22.95], [-0.94, 1.65, 23.44], [-2.83, 4.39, 25.27], [-2.83, 0.75, 25.75], [-0.94, 1.51, 26.84], [-0.94, 3.78, 26.92], [-0.94, 0.76, 28.99], [-0.94, 4.53, 29.07], [-2.82, 3.79, 30.15], [-2.82, 1.38, 30.59], [-0.93, 4.81, 32.44], [-0.87, 2.43, 33.03], [-2.82, 1.56, 33.65], [-2.87, 5.38, 33.99], [-17.9, 2.34, 7.27], [-17.9, 4.45, 7.94], [-16.02, 5.47, 8.36], [-16.02, 1.81, 8.91], [-17.9, 4.44, 10.89], [-17.9, 0.79, 11.35], [-16.02, 1.51, 12.42], [-16.02, 3.78, 12.51], [-16.02, 0.76, 14.57], [-16.02, 4.53, 14.66], [-17.9, 3.77, 15.74], [-17.9, 1.37, 16.23], [-16.02, 4.67, 18.06], [-16.02, 2.27, 18.54], [-17.9, 1.52, 19.63], [-17.9, 5.28, 19.71], [-17.9, 2.26, 21.78], [-17.9, 4.54, 21.87], [-16.02, 5.29, 22.95], [-16.02, 1.65, 23.44], [-17.9, 4.39, 25.27], [-17.9, 0.75, 25.75], [-16.02, 1.51, 26.84], [-16.02, 3.78, 26.92], [-16.02, 0.76, 28.99], [-16.02, 4.53, 29.07], [-17.9, 3.78, 30.11], [-17.9, 1.39, 30.63], [-16.03, 4.82, 32.46], [-16.09, 2.43, 33.04], [-17.9, 1.6, 34.11], [-17.91, 5.39, 34.18], [-14.81, 5.1, 46.19], [-14.81, 2.08, 46.49], [-14.81, 2.08, 43.36], [-14.81, 5.1, 43.17], [-14.81, 5.08, 40.07], [-14.82, 2.07, 40.19], [-14.78, 2.15, 36.26], [-14.82, 5.12, 37.22], [-2.25, 5.1, 46.19], [-2.25, 2.08, 46.49], [-2.25, 2.08, 43.36], [-2.25, 5.1, 43.17], [-2.22, 5.09, 40.08], [-2.22, 2.07, 40.2], [-2.26, 2.17, 36.25], [-2.22, 5.13, 37.23], [-17.95, 2.08, 46.19], [-17.96, 5.1, 46.49], [-17.95, 5.1, 43.36], [-17.95, 2.08, 43.17], [-17.94, 2.07, 39.87], [-17.95, 5.1, 40.2], [-17.94, 5.1, 37.1], [-17.94, 2.11, 36.79], [-8.53, 5.1, 46.19], [-8.53, 2.08, 46.49], [-8.53, 2.08, 43.36], [-8.53, 5.1, 43.17], [-8.51, 5.09, 40.03], [-8.52, 2.07, 40.19], [-8.52, 2.08, 37.16], [-8.52, 5.09, 37.11], [-5.39, 2.08, 46.19], [-5.39, 5.1, 46.49], [-5.39, 5.1, 43.36], [-5.39, 2.08, 43.17], [-5.32, 2.06, 39.84], [-5.36, 5.09, 40.16], [-5.37, 5.08, 37.07], [-5.54, 2.08, 36.7], [-11.67, 2.08, 46.19], [-11.67, 5.1, 46.49], [-11.67, 5.1, 43.36], [-11.67, 2.08, 43.17], [-11.71, 2.06, 39.84], [-11.68, 5.08, 40.16], [-11.67, 5.08, 37.07], [-11.49, 2.07, 36.69]], "relaxed_positions_A": [[-14.13, 2.34, 7.27], [-14.13, 4.45, 7.94], [-12.25, 5.47, 8.36], [-12.25, 1.81, 8.91], [-14.14, 4.44, 10.89], [-14.13, 0.79, 11.35], [-12.25, 1.51, 12.42], [-12.25, 3.78, 12.51], [-12.25, 0.76, 14.57], [-12.25, 4.53, 14.66], [-14.13, 3.77, 15.74], [-14.13, 1.37, 16.23], [-12.25, 4.67, 18.06], [-12.25, 2.27, 18.54], [-14.13, 1.52, 19.63], [-14.13, 5.28, 19.71], [-14.13, 2.26, 21.78], [-14.13, 4.54, 21.87], [-12.25, 5.29, 22.95], [-12.25, 1.65, 23.44], [-14.13, 4.39, 25.27], [-14.13, 0.75, 25.75], [-12.25, 1.51, 26.84], [-12.25, 3.78, 26.92], [-12.25, 0.76, 28.99], [-12.25, 4.53, 29.07], [-14.14, 3.79, 30.14], [-14.13, 1.4, 30.62], [-12.22, 4.79, 32.4], [-12.22, 2.38, 32.93], [-14.14, 1.54, 33.76], [-14.08, 5.35, 34.04], [-10.37, 2.34, 7.27], [-10.36, 4.45, 7.94], [-8.48, 5.47, 8.36], [-8.48, 1.81, 8.91], [-10.37, 4.44, 10.89], [-10.36, 0.79, 11.35], [-8.48, 1.51, 12.42], [-8.48, 3.78, 12.51], [-8.48, 0.76, 14.57], [-8.48, 4.53, 14.66], [-10.36, 3.77, 15.74], [-10.36, 1.37, 16.23], [-8.48, 4.67, 18.06], [-8.48, 2.27, 18.54], [-10.36, 1.52, 19.63], [-10.36, 5.28, 19.71], [-10.36, 2.26, 21.78], [-10.36, 4.54, 21.87], [-8.48, 5.29, 22.95], [-8.48, 1.65, 23.44], [-10.36, 4.39, 25.27], [-10.36, 0.75, 25.75], [-8.48, 1.51, 26.84], [-8.48, 3.78, 26.92], [-8.48, 0.76, 28.99], [-8.48, 4.53, 29.07], [-10.35, 3.78, 30.14], [-10.36, 1.4, 30.63], [-8.48, 4.69, 32.72], [-8.49, 2.36, 33.44], [-10.49, 1.59, 34.21], [-10.47, 5.36, 34.19], [-6.6, 2.34, 7.27], [-6.59, 4.45, 7.94], [-4.71, 5.47, 8.36], [-4.71, 1.81, 8.91], [-6.6, 4.44, 10.89], [-6.6, 0.79, 11.35], [-4.71, 1.51, 12.42], [-4.71, 3.78, 12.51], [-4.71, 0.76, 14.57], [-4.71, 4.53, 14.66], [-6.6, 3.77, 15.74], [-6.6, 1.37, 16.23], [-4.71, 4.67, 18.06], [-4.71, 2.27, 18.54], [-6.6, 1.52, 19.63], [-6.6, 5.28, 19.71], [-6.6, 2.26, 21.78], [-6.6, 4.54, 21.87], [-4.71, 5.29, 22.95], [-4.71, 1.65, 23.44], [-6.6, 4.39, 25.27], [-6.6, 0.75, 25.75], [-4.71, 1.51, 26.84], [-4.71, 3.78, 26.92], [-4.71, 0.76, 28.99], [-4.71, 4.53, 29.07], [-6.61, 3.78, 30.14], [-6.6, 1.4, 30.63], [-4.75, 4.78, 32.41], [-4.75, 2.38, 32.94], [-6.49, 1.59, 34.21], [-6.49, 5.36, 34.2], [-2.83, 2.34, 7.27], [-2.82, 4.45, 7.94], [-0.94, 5.47, 8.36], [-0.94, 1.81, 8.91], [-2.83, 4.44, 10.89], [-2.83, 0.79, 11.35], [-0.94, 1.51, 12.42], [-0.94, 3.78, 12.51], [-0.94, 0.76, 14.57], [-0.94, 4.53, 14.66], [-2.83, 3.77, 15.74], [-2.83, 1.37, 16.23], [-0.94, 4.67, 18.06], [-0.94, 2.27, 18.54], [-2.83, 1.52, 19.63], [-2.83, 5.28, 19.71], [-2.83, 2.26, 21.78], [-2.83, 4.54, 21.87], [-0.94, 5.29, 22.95], [-0.94, 1.65, 23.44], [-2.83, 4.39, 25.27], [-2.83, 0.75, 25.75], [-0.94, 1.51, 26.84], [-0.94, 3.78, 26.92], [-0.94, 0.76, 28.99], [-0.94, 4.53, 29.07], [-2.82, 3.79, 30.14], [-2.83, 1.4, 30.62], [-0.94, 4.77, 32.49], [-0.88, 2.38, 33.04], [-2.82, 1.54, 33.75], [-2.87, 5.35, 34.04], [-17.9, 2.34, 7.27], [-17.9, 4.45, 7.94], [-16.02, 5.47, 8.36], [-16.02, 1.81, 8.91], [-17.9, 4.44, 10.89], [-17.9, 0.79, 11.35], [-16.02, 1.51, 12.42], [-16.02, 3.78, 12.51], [-16.02, 0.76, 14.57], [-16.02, 4.53, 14.66], [-17.9, 3.77, 15.74], [-17.9, 1.37, 16.23], [-16.02, 4.67, 18.06], [-16.02, 2.27, 18.54], [-17.9, 1.52, 19.63], [-17.9, 5.28, 19.71], [-17.9, 2.26, 21.78], [-17.9, 4.54, 21.87], [-16.02, 5.29, 22.95], [-16.02, 1.65, 23.44], [-17.9, 4.39, 25.27], [-17.9, 0.75, 25.75], [-16.02, 1.51, 26.84], [-16.02, 3.78, 26.92], [-16.02, 0.76, 28.99], [-16.02, 4.53, 29.07], [-17.9, 3.79, 30.13], [-17.9, 1.41, 30.64], [-16.02, 4.77, 32.5], [-16.08, 2.38, 33.05], [-17.91, 1.59, 34.18], [-17.91, 5.37, 34.18], [-14.8, 5.07, 46.37], [-14.81, 2.05, 46.68], [-14.8, 2.05, 43.55], [-14.8, 5.07, 43.36], [-14.8, 5.06, 40.11], [-14.84, 2.04, 40.23], [-14.77, 2.09, 36.36], [-14.85, 5.07, 37.22], [-2.24, 5.07, 46.37], [-2.24, 2.05, 46.68], [-2.24, 2.05, 43.55], [-2.24, 5.07, 43.36], [-2.24, 5.06, 40.12], [-2.2, 2.04, 40.23], [-2.26, 2.1, 36.36], [-2.19, 5.07, 37.23], [-17.94, 2.05, 46.37], [-17.95, 5.07, 46.68], [-17.94, 5.07, 43.55], [-17.94, 2.05, 43.36], [-17.94, 2.05, 39.94], [-17.94, 5.07, 40.26], [-17.94, 5.07, 37.18], [-17.94, 2.07, 36.79], [-8.52, 5.07, 46.37], [-8.52, 2.05, 46.68], [-8.52, 2.05, 43.55], [-8.52, 5.07, 43.36], [-8.52, 5.07, 40.05], [-8.52, 2.04, 40.25], [-8.51, 2.05, 37.19], [-8.51, 5.06, 37.08], [-5.38, 2.05, 46.37], [-5.38, 5.07, 46.68], [-5.38, 5.07, 43.55], [-5.38, 2.05, 43.36], [-5.31, 2.04, 39.94], [-5.35, 5.07, 40.2], [-5.35, 5.06, 37.14], [-5.52, 2.05, 36.72], [-11.66, 2.05, 46.37], [-11.66, 5.07, 46.68], [-11.66, 5.07, 43.55], [-11.66, 2.05, 43.36], [-11.73, 2.05, 39.93], [-11.68, 5.07, 40.19], [-11.68, 5.06, 37.13], [-11.51, 2.04, 36.71]], "largest_force_eV_per_A": 0.028}, "run_times": ["structure search with the learned potential PET-MAD and D3 (208 atoms): 292 s on 16 vCPUs (AMD EPYC).", "r²SCAN+rVV10 potentials and edges of a bulk crystal in our DFT code (16 atoms): 7 s on 16 vCPUs (AMD EPYC).", "HSE06 band edges of a bulk crystal in our DFT code (16 atoms): 11 s on 16 vCPUs (AMD EPYC).", "r²SCAN+rVV10 relaxation of a slab in our DFT code, 5 runs (48 to 208 atoms): 63 to 1,412 s each on 16 vCPUs (AMD EPYC, Intel Xeon).", "r²SCAN+rVV10 single point of a slab in our DFT code, 2 runs (208 atoms): 273 to 275 s each on 60 vCPUs (AMD EPYC, Intel Xeon).", "r²SCAN+rVV10 single point of a slab in our DFT code, 3 runs (48 to 160 atoms): 58 to 504 s each on 16 vCPUs (Intel Xeon)."]}